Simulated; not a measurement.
{"formula": "LaBi3V4O16", "space_group": "C222", "property": "band gap", "method": {"name": "HSE06, without phonons or spin–orbit coupling, but for the values that name the coupling", "program": "dft", "known_error": "In our tests on 25 oxides of early transition metals to which it gave 2 to 4 eV, HSE06 missed the measured gap, mostly an edge of absorption, by 0.4 eV on average, and was usually too wide."}, "notes": ["Whether the gap is direct is left open, since the calculated cell is nearly 2 copies of a smaller one, whose bands it folds together.", "The change that spin–orbit coupling makes to the gap is from HSE06 made self-consistent with it."], "values": {"band_gap_eV": 4.0, "gap_type": null, "least_direct_gap_eV": null, "band_gap_with_spin_orbit_eV": 3.71}, "structure": {"cell": {"a": 6.47, "b": 10.374, "c": 10.4}, "sites": [["La", "2a", 0, 0, 0], ["Bi", "2c", 0.5, 0, 0.5], ["Bi", "4k", 0.25, 0.25, 0.253], ["V", "2b", 0, 0.5, 0], ["V", "2d", 0, 0, 0.5], ["V", "4k", 0.25, 0.25, 0.7449], ["O", "8l", 0.0803, 0.3406, 0.6559], ["O", "8l", 0.0806, 0.1613, 0.8346], ["O", "8l", 0.1663, 0.4093, 0.0904], ["O", "8l", 0.1682, 0.0903, 0.4099]], "relaxed_in": "r²SCAN", "starting_structure": "a guess, made by putting other elements into another crystal's structure, and relaxing or resizing it with learned potentials"}, "ground_state": {"method": "r²SCAN", "program": "dft", "energy_above_hull_meV_per_atom": 3, "band_gap_eV": 3.08, "band_gap_with_spin_orbit_eV": 2.87, "magnetic_order": "none"}, "run_times": {"this_property": ["HSE06 single point with band energies, 2 runs (24 atoms): 51 s (16 k-points, bands at 5 k-points) and 1.9 min (18 k-points, bands at 7 k-points) on 16 vCPUs (AMD EPYC).", "HSE06+SOC single point with band energies (24 atoms, 16 k-points, bands at 5 k-points): 5.5 min on 32 vCPUs (AMD EPYC).", "Together these used 3.7 vCPU-hours."]}}